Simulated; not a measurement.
{"subject": "Diffusion of Ru in place of Ni, with one Ni vacancy, along the Σ3 (111)[1-10] symmetric tilt boundary of NiAl (CsCl type)", "series": ["Vacancies, alone or with a guest, diffusing along the Σ3 (111)[1-10] symmetric tilt boundary of NiAl (CsCl type), in which the moving element changes", "Diffusion of Ru in place of Ni, with one Ni vacancy, along grain boundaries of NiAl (CsCl type), in which the boundary changes"], "method": "Plane-wave PAW r²SCAN, at a cutoff of 480 eV, with no spin–orbit coupling, zero-point energy, tunnelling or entropy. The periodic cell has 128 sites and one defect, 8.1 Å from its images. Its size is fixed, as are the atoms at its second boundary, 13.6 Å away. The perfect crystal's cell has 128 sites, and meshes that are about as dense. A learned potential proposed the defect's forms and the hops between them, some of several atoms at once, within about 4.5 Å of the boundary. An optimiser of ours then relaxed on r²SCAN's forces the forms that might be lowest, and the forms and saddles of the lowest routes, aiming at 0.03 eV/Å, on 6 k-points and with a Gaussian smearing of 0.25 eV. Those runs had no spin. It passed by those of the host's hops that the potential, corrected by the case's DFT results, put about 0.3 eV or more under their route's top. Hops in which atoms pass from site to site in a ring round the cell, or that take an antisite about half its width from the rest of the defect, were left out. Each relaxed hop was traced from end to end, in steps that move no atom by more than about 1 Å, so a short one may have no points but its ends and its top. No frequencies were calculated. Each energy is a single point on 35 k-points, with a search for lower electronic states, extrapolated from a smearing of 0.15 eV. There the program solves a few k-points and interpolates to the rest, and the search's trials take a coarser mesh. The other methods are such single points on r²SCAN's deciding structures, on 35 k-points, scaled to their own volume of NiAl: PBEsol (360 eV, lengths × 0.9993) and RPBE (360 eV, lengths × 1.0186). Lengths, charges and moments are r²SCAN's. A route is a chain of hops that carries Ru on without end, at least partly along the named direction, and its migration barrier is its highest point over that defect's lowest form. A guest and its vacancy or extra atom travel together, within about half the cell's width, so routes on which they part are left out. Of the host's atoms only Ni was sent from site to site, so forms and routes with antisites weren't sought, though any that turned up count. They could raise or lower the barrier. Each migration barrier counts from the lowest state in its own cell, so where the boundary binds the mover it can have a higher one than the crystal and still carry more.", "known_errors": "In random cases without a gap, a second search, twice as hard and on another potential, changed the easiest direction's value by 0.03 eV on average (2% of the mean value), and by over 0.1 eV in 4 of 32, and the other direction's by 0.02 eV on average (1% of the mean value), and by over 0.1 eV in 3 of 32. In tests, mostly of metals' grain boundaries, a new search in a cell of about twice the area changed the easiest direction's value by 0.15 eV on average (8% of the mean value), and by over 0.1 eV in 7 of 12, and the other direction's by 0.13 eV on average (6% of the mean value), and by over 0.1 eV in 3 of 11. One ordered boundary or interface at 0 K isn't a real one, which is more disordered and has many routes. ", "lab_check": "Too few measurements could be compared to pass or fail our migration barriers in conducting compounds. The mean error of r²SCAN was 1.56 eV for 3 loosely measured activation energies of guests in films of TiN (205% of their size, with all of ours too high). Such measurements disagree widely, and a film may have open gaps between its grains.", "clean_boundary": {"method": "r²SCAN", "crystal": "CsCl type", "sigma": 3, "disorientation_deg": 60.0, "energy_J_m2": 0.834, "excess_volume_A": 0.34, "roomiest_hole_radius_A": 1.94, "roomiest_hole_radius_in_the_bulk_A": 1.6, "repeat_in_coincidence_cells": 1, "found_by": "A search of 665 trials on interatomic potentials, ranked by the learned PET-MAD, varied the grains' slide, the boundary's number of atoms and its repeat, at the crystal's composition. r²SCAN relaxed the lowest candidates, and this is the lowest of those that ended soundly, or the simplest that ties with it."}, "doubts": ["At the boundary a lone Ni vacancy's lowest route passes through antisites in r²SCAN. Those weren't sought systematically beside the guest, so the guest's barrier may be too high, and its values don't compare with that vacancy's."], "in_the_perfect_crystal": [{"defect": "Ru in place of Ni, with one Ni vacancy", "searched": {"PET-MAD": {"starts": 20, "forms": 4, "paths": 13}, "r²SCAN": {"forms": 4, "paths": 1}}, "forms": [{"form": "A", "Ru": {"neighbours_A": {"Al": [2.51, 2.51, 2.51, 2.51, 2.51, 2.51, 2.51, 2.51], "Ni": [2.84, 2.84, 2.86, 2.86, 2.86, 2.86]}, "next_atom_beyond_those_A": 4.07, "Voronoi_volume_A3": 12.1, "from_the_nearest_Ni_site_A": 0.0, "Bader_charge_e": -3.14}, "emptiest_Ni_site_before_it_was_emptied": {"neighbours_A": {"Al": [2.48, 2.48, 2.48, 2.48, 2.48, 2.48, 2.48, 2.48], "Ni": [2.86, 2.86, 2.86, 2.86, 2.86, 2.86]}, "next_atom_beyond_those_A": 4.05, "Voronoi_volume_A3": 11.7}, "nearest_atom_to_that_site_now_A": 2.42, "Ru_to_that_A": 5.73, "over_the_lowest_form_eV": {"r²SCAN": 0.0}}, {"form": "B", "Ru": {"neighbours_A": {"Al": [2.51, 2.52, 2.52, 2.52, 2.52, 2.52, 2.52, 2.53], "Ni": [2.85, 2.85, 2.85, 2.85, 2.87, 2.87]}, "next_atom_beyond_those_A": 4.04, "Voronoi_volume_A3": 12.1, "from_the_nearest_Ni_site_A": 0.02, "Bader_charge_e": -3.11}, "emptiest_Ni_site_before_it_was_emptied": {"neighbours_A": {"Al": [2.48, 2.48, 2.48, 2.48, 2.48, 2.48, 2.48, 2.48], "Ni": [2.86, 2.86, 2.86, 2.86, 2.86, 2.86]}, "next_atom_beyond_those_A": 4.05, "Voronoi_volume_A3": 11.7}, "nearest_atom_to_that_site_now_A": 2.42, "Ru_to_that_A": 4.03, "over_the_lowest_form_eV": {"r²SCAN": 0.09}}, {"form": "C", "Ru": {"neighbours_A": {"Al": [2.49, 2.5, 2.5, 2.5, 2.51, 2.51, 2.51, 2.51], "Ni": [2.84, 2.85, 2.85, 2.85, 2.85]}, "next_atom_beyond_those_A": 4.04, "Voronoi_volume_A3": 12.1, "from_the_nearest_Ni_site_A": 0.05, "Bader_charge_e": -3.55}, "emptiest_Ni_site_before_it_was_emptied": {"neighbours_A": {"Al": [2.48, 2.48, 2.48, 2.48, 2.48, 2.48, 2.48, 2.48], "Ni": [2.86, 2.86, 2.86, 2.86, 2.86, 2.86]}, "next_atom_beyond_those_A": 4.05, "Voronoi_volume_A3": 11.7}, "nearest_atom_to_that_site_now_A": 2.42, "Ru_to_that_A": 2.91, "over_the_lowest_form_eV": {"r²SCAN": 0.19}}], "main_hops": [{"hop": 1, "between_forms": ["C", "C"], "atoms_that_move_A": [["Ru", 2.97]], "Ru_at_the_top": {"neighbours_A": {"Al": [2.34, 2.34, 2.34, 2.34]}, "next_atom_beyond_those_A": 3.17, "Voronoi_volume_A3": 15.9}, "top_over_its_two_ends_eV": {"r²SCAN": [3.34, 3.34]}, "top_over_the_lowest_form_eV": {"r²SCAN": 3.53}}], "lowest_route_in_any_direction": {"hops_in_a_repeat": 5, "repeat_A": 2.86, "highest_hop": 1, "migration_barrier_eV": {"r²SCAN": 3.53, "PBEsol": 3.4, "RPBE": 3.14}}}], "at_the_boundary": [{"defect": "Ru in place of Ni, with one Ni vacancy", "searched": {"PET-MAD": {"starts": 52, "forms": 25, "paths": 47}, "r²SCAN": {"forms": 8, "paths": 3, "further_tops_looked_at": 1}}, "forms": [{"form": "A", "Ru": {"height_A": 4.27, "neighbours_A": {"Al": [2.49, 2.51, 2.51, 2.51, 2.53, 2.53, 2.54, 2.58], "Ni": [2.86, 2.87, 2.87, 2.87, 2.88, 2.88]}, "next_atom_beyond_those_A": 3.87, "Voronoi_volume_A3": 12.3, "from_the_nearest_Ni_site_A": 0.03, "Bader_charge_e": -3.01}, "emptiest_Ni_site_before_it_was_emptied": {"height_A": 4.29, "neighbours_A": {"Al": [2.46, 2.46, 2.46, 2.48, 2.48, 2.48, 2.49, 2.53], "Ni": [2.88, 2.88, 2.88, 2.9, 2.9, 2.9]}, "next_atom_beyond_those_A": 3.89, "Voronoi_volume_A3": 11.8}, "nearest_atom_to_that_site_now_A": 2.38, "Ru_to_that_A": 4.05, "over_the_lowest_form_eV": {"r²SCAN": 0.0}}, {"form": "B", "Ru": {"height_A": 2.65, "neighbours_A": {"Al": [2.5, 2.51, 2.52, 2.52, 2.58, 2.58, 2.58, 2.63], "Ni": [2.79, 2.79, 2.79, 2.86, 2.86, 2.87]}, "next_atom_beyond_those_A": 4.05, "Voronoi_volume_A3": 12.3, "from_the_nearest_Ni_site_A": 0.07, "Bader_charge_e": -2.85}, "emptiest_Ni_site_before_it_was_emptied": {"height_A": 4.29, "neighbours_A": {"Al": [2.46, 2.46, 2.46, 2.48, 2.48, 2.48, 2.49, 2.53], "Ni": [2.88, 2.88, 2.88, 2.9, 2.9, 2.9]}, "next_atom_beyond_those_A": 3.89, "Voronoi_volume_A3": 11.8}, "nearest_atom_to_that_site_now_A": 2.38, "Ru_to_that_A": 4.95, "over_the_lowest_form_eV": {"r²SCAN": 0.1}}, {"form": "C", "Ru": {"height_A": 2.6, "neighbours_A": {"Al": [2.49, 2.5, 2.5, 2.5, 2.53, 2.53, 2.53, 2.61], "Ni": [2.77, 2.77, 2.86, 2.86, 2.89]}, "next_atom_beyond_those_A": 4.02, "Voronoi_volume_A3": 12.3, "from_the_nearest_Ni_site_A": 0.02, "Bader_charge_e": -3.35}, "emptiest_Ni_site_before_it_was_emptied": {"height_A": 1.18, "neighbours_A": {"Al": [2.34, 2.41, 2.41, 2.41, 2.62, 2.62, 2.62], "Ni": [2.36, 2.72, 2.72, 2.72]}, "next_atom_beyond_those_A": 3.76, "Voronoi_volume_A3": 11.8}, "nearest_atom_to_that_site_now_A": 2.15, "Ru_to_that_A": 2.74, "over_the_lowest_form_eV": {"r²SCAN": 0.52}}, {"form": "D", "Ru": {"height_A": 1.13, "neighbours_A": {"Ni": [2.4, 2.77, 2.79, 2.79], "Al": [2.42, 2.46, 2.47, 2.47, 2.61, 2.62, 2.62]}, "next_atom_beyond_those_A": 3.66, "Voronoi_volume_A3": 12.4, "from_the_nearest_Ni_site_A": 0.06, "Bader_charge_e": -3.26}, "emptiest_Ni_site_before_it_was_emptied": {"height_A": 1.18, "neighbours_A": {"Al": [2.34, 2.41, 2.41, 2.41, 2.62, 2.62, 2.62], "Ni": [2.36, 2.72, 2.72, 2.72]}, "next_atom_beyond_those_A": 3.76, "Voronoi_volume_A3": 11.8}, "nearest_atom_to_that_site_now_A": 2.15, "Ru_to_that_A": 4.04, "over_the_lowest_form_eV": {"r²SCAN": 1.25}}, {"form": "E", "Ru": {"height_A": 1.1, "neighbours_A": {"Ni": [2.38, 2.79, 2.79], "Al": [2.43, 2.43, 2.46, 2.46, 2.63, 2.63, 2.67]}, "next_atom_beyond_those_A": 3.6, "Voronoi_volume_A3": 12.8, "from_the_nearest_Ni_site_A": 0.11, "Bader_charge_e": -3.33}, "emptiest_Ni_site_before_it_was_emptied": {"height_A": 2.58, "neighbours_A": {"Al": [2.48, 2.48, 2.48, 2.52, 2.52, 2.52, 2.53, 2.58], "Ni": [2.72, 2.72, 2.72, 2.9, 2.9, 2.9]}, "next_atom_beyond_those_A": 4.05, "Voronoi_volume_A3": 11.9}, "nearest_atom_to_that_site_now_A": 2.39, "Ru_to_that_A": 2.83, "over_the_lowest_form_eV": {"r²SCAN": 1.45}}], "main_hops": [{"hop": 1, "between_forms": ["E", "C"], "atoms_that_move_A": [["Ru", 2.85]], "Ru_at_the_top": {"height_A": 1.67, "neighbours_A": {"Al": [2.35, 2.38, 2.38, 2.43]}, "next_atom_beyond_those_A": 2.81, "Voronoi_volume_A3": 16.0, "Bader_charge_e": -1.92}, "top_over_its_two_ends_eV": {"r²SCAN": [1.76, 2.7]}, "top_over_the_lowest_form_eV": {"r²SCAN": 3.21}}, {"hop": 2, "between_forms": ["one that isn't listed", "one that isn't listed"], "atoms_that_move_A": [["Ni", 2.77]], "Ni_at_the_top": {"height_A": 1.65, "neighbours_A": {"Al": [2.3, 2.32, 2.32, 2.34], "Ni": [2.7]}, "next_atom_beyond_those_A": 3.19, "Voronoi_volume_A3": 15.2, "Bader_charge_e": -1.5}, "top_over_the_lowest_form_eV": {"r²SCAN": 3.26}}, {"hop": 3, "between_forms": ["D", "E"], "atoms_that_move_A": [["Ni", 2.79]], "Ni_at_the_top": {"height_A": 1.53, "neighbours_A": {"Al": [2.24, 2.26, 2.28, 2.38]}, "next_atom_beyond_those_A": 2.71, "Voronoi_volume_A3": 15.1, "Bader_charge_e": -1.56}, "top_over_its_two_ends_eV": {"r²SCAN": [2.02, 1.81]}, "top_over_the_lowest_form_eV": {"r²SCAN": 3.26}}], "lowest_route_along_[1-10]": {"hops_in_a_repeat": 12, "repeat_A": {"[1-10]": 2.02, "[11-2]": 3.51}, "highest_hop": 3, "migration_barrier_eV": {"r²SCAN": 3.26, "PBEsol": 3.06, "RPBE": 2.73}}, "lowest_route_along_[11-2]": {"hops_in_a_repeat": 12, "repeat_A": {"[1-10]": 2.02, "[11-2]": 3.51}, "highest_hop": 3, "migration_barrier_eV": {"r²SCAN": 3.26, "PBEsol": 3.06, "RPBE": 2.73}}}], "result": {"in the perfect crystal": {"migration_barrier_eV": {"r²SCAN": 3.53, "PBEsol": 3.4, "RPBE": 3.14}}, "along [1-10]": {"migration_barrier_eV": {"r²SCAN": 3.26, "PBEsol": 3.06, "RPBE": 2.73}}, "along [11-2]": {"migration_barrier_eV": {"r²SCAN": 3.26, "PBEsol": 3.06, "RPBE": 2.73}}, "segregation_energy_eV_negative_if_bound": {"r²SCAN": -0.35, "PBEsol": -0.3, "RPBE": -0.26}, "easiest_top_over_the_lowest_state_in_the_perfect_crystal_eV": {"r²SCAN": 2.92, "PBEsol": 2.76, "RPBE": 2.47}, "easiest_direction_less_the_perfect_crystal_eV": {"r²SCAN": -0.27, "PBEsol": -0.33, "RPBE": -0.41}, "agreement": "The methods agree on the sign. In r²SCAN, PBEsol and RPBE the migration barrier is lower along the boundary. They span 0.14 eV, or 34% of the largest.", "with_the_segregation_energy_counted": {"about": "That difference plus the segregation energy is the change in the activation energy of the flux that this defect carries, while it's dilute and in equilibrium with the perfect crystal. A strongly bound one soon fills its sites, and then gains less. Another defect may carry more.", "easiest_direction_less_the_perfect_crystal_eV": {"r²SCAN": -0.62, "PBEsol": -0.64, "RPBE": -0.67}, "agreement": "The methods agree on the sign. In r²SCAN, PBEsol and RPBE that flux has a lower activation energy along the boundary. They span 0.05 eV, or 7% of the largest."}, "log10_rates": {"about": "The common logarithm of (kT/h) exp(−E/kT), per second, with that migration barrier as E. The prefactor is assumed, and entropies and correlation are left out, so it may be off by a few powers of ten. It's for a defect that is already there.", "at_100_C": {"easiest direction": {"r²SCAN": -31.1, "PBEsol": -28.4, "RPBE": -24.0, "spread": 7.1}, "perfect crystal": {"r²SCAN": -34.8, "PBEsol": -33.0, "RPBE": -29.5, "spread": 5.3}}, "at_400_C": {"easiest direction": {"r²SCAN": -11.3, "PBEsol": -9.8, "RPBE": -7.3, "spread": 4.0}, "perfect crystal": {"r²SCAN": -13.3, "PBEsol": -12.3, "RPBE": -10.4, "spread": 2.9}}}}, "structures": {"of": "Ru in place of Ni, with one Ni vacancy, at the boundary, relaxed in r²SCAN", "cell_A": [[8.0999, 0.0, 0.0], [4.05, 7.0148, 0.0], [0.0, 0.0, 27.1272]], "boundary_at_z_A": 13.56, "symbols": "Al Al Al Al Al Al Al Al Al Al Al Al Ni Ni Ni Ni Ni Ni Ni Ni Al Al Al Al Al Al Al Al Al Al Al Al Al Al Al Al Al Al Al Al Al Al Al Al Al Al Al Al Al Al Al Al Al Al Al Al Al Al Al Al Al Al Al Al Al Al Al Al Al Al Al Al Ni Ni Ni Ni Ni Ni Ni Ni Ni Ni Ni Ni Ni Ni Ni Ni Ni Ni Ni Ni Ni Ni Ni Ni Ni Ni Ni Ni Ni Ni Ni Ni Ni Ni Ni Ni Ni Ni Ni Ni Ni Ni Ni Ni Ni Ni Ni Ni Ni Ni Ni Ni Ni Ni Ru", "lowest_form_A": [[1.01, 0.58, 0.0], [3.04, 1.75, 1.76], [3.04, 1.75, 25.37], [3.04, 4.09, 0.0], [5.06, 5.26, 1.76], [5.06, 5.26, 25.37], [5.06, 0.58, 0.0], [7.09, 1.75, 1.76], [7.09, 1.75, 25.37], [7.09, 4.09, 0.0], [9.11, 5.26, 1.76], [9.11, 5.26, 25.37], [5.06, 2.92, 1.18], [5.06, 2.92, 25.95], [7.09, 6.43, 1.18], [7.09, 6.43, 25.95], [9.11, 2.92, 1.18], [9.11, 2.92, 25.95], [11.14, 6.43, 1.18], [11.14, 6.43, 25.95], [5.06, 2.92, 3.52], [1.0, 0.58, 5.11], [3.04, 1.75, 6.76], [5.08, 2.97, 8.45], [0.98, 0.51, 10.03], [3.04, 1.76, 11.88], [5.08, 2.93, 13.56], [3.05, 1.76, 15.33], [1.02, 0.59, 17.08], [5.07, 2.92, 18.68], [3.04, 1.75, 20.34], [1.01, 0.58, 22.01], [5.06, 2.92, 23.6], [7.09, 6.44, 3.52], [3.04, 4.1, 5.11], [5.06, 5.27, 6.83], [7.06, 6.39, 8.45], [3.09, 4.16, 10.03], [5.07, 5.26, 11.74], [7.09, 6.42, 13.56], [5.07, 5.26, 15.31], [3.04, 4.09, 17.08], [7.09, 6.43, 18.68], [5.07, 5.26, 20.34], [3.04, 4.09, 22.01], [7.09, 6.43, 23.6], [9.12, 2.92, 3.52], [5.07, 0.58, 5.12], [7.08, 1.75, 6.77], [9.09, 2.94, 8.45], [5.09, 0.57, 10.06], [7.1, 1.76, 11.82], [9.1, 2.93, 13.55], [7.09, 1.76, 15.33], [5.07, 0.58, 17.1], [9.12, 2.92, 18.68], [7.09, 1.76, 20.34], [5.07, 0.58, 22.01], [9.11, 2.92, 23.6], [11.14, 6.43, 3.54], [7.09, 4.1, 5.1], [9.11, 5.28, 6.77], [11.16, 6.42, 8.47], [7.04, 4.12, 10.01], [9.12, 5.25, 11.82], [11.14, 6.43, 13.57], [9.12, 5.26, 15.33], [7.09, 4.09, 17.08], [11.14, 6.43, 18.68], [9.12, 5.26, 20.34], [7.09, 4.09, 22.01], [11.14, 6.43, 23.6], [1.01, 0.58, 2.58], [3.04, 1.76, 4.29], [5.07, 2.95, 5.97], [1.01, 0.62, 7.58], [5.07, 2.89, 10.99], [1.01, 0.56, 12.37], [1.02, 0.6, 14.73], [5.07, 2.93, 16.14], [3.04, 1.76, 17.86], [1.02, 0.58, 19.54], [5.07, 2.92, 21.15], [3.04, 1.75, 22.84], [1.01, 0.58, 24.54], [3.04, 4.1, 2.58], [5.07, 5.26, 4.29], [7.07, 6.42, 5.97], [3.01, 4.08, 7.58], [7.12, 6.45, 10.99], [3.06, 4.11, 12.37], [3.04, 4.09, 14.74], [7.09, 6.43, 16.14], [5.07, 5.26, 17.85], [3.04, 4.09, 19.54], [7.09, 6.43, 21.15], [5.06, 5.26, 22.84], [3.04, 4.09, 24.54], [5.07, 0.58, 2.59], [7.09, 1.77, 4.28], [9.1, 2.93, 5.98], [5.05, 0.59, 7.61], [7.09, 1.76, 9.28], [9.12, 2.92, 10.96], [5.08, 0.58, 12.41], [5.07, 0.59, 14.76], [9.12, 2.92, 16.14], [7.09, 1.76, 17.86], [5.07, 0.58, 19.54], [9.12, 2.92, 21.15], [7.09, 1.75, 22.84], [5.06, 0.58, 24.54], [7.09, 4.09, 2.57], [9.1, 5.26, 4.28], [11.15, 6.42, 6.04], [7.1, 4.09, 7.57], [9.11, 5.26, 9.28], [11.12, 6.44, 11.0], [7.08, 4.1, 12.34], [7.1, 4.09, 14.73], [11.15, 6.43, 16.14], [9.12, 5.26, 17.86], [7.09, 4.09, 19.54], [11.14, 6.43, 21.15], [9.12, 5.26, 22.84], [7.09, 4.09, 24.54], [3.04, 1.76, 9.3]], "top_of_the_easiest_route_A": [[1.01, 0.58, 0.0], [3.04, 1.75, 1.76], [3.04, 1.75, 25.37], [3.04, 4.09, 0.0], [5.06, 5.26, 1.76], [5.06, 5.26, 25.37], [5.06, 0.58, 0.0], [7.09, 1.75, 1.76], [7.09, 1.75, 25.37], [7.09, 4.09, 0.0], [9.11, 5.26, 1.76], [9.11, 5.26, 25.37], [5.06, 2.92, 1.18], [5.06, 2.92, 25.95], [7.09, 6.43, 1.18], [7.09, 6.43, 25.95], [9.11, 2.92, 1.18], [9.11, 2.92, 25.95], [11.14, 6.43, 1.18], [11.14, 6.43, 25.95], [5.07, 2.9, 3.52], [1.03, 0.55, 5.11], [3.05, 1.7, 6.79], [5.06, 2.86, 8.44], [0.99, 0.49, 10.03], [3.08, 1.84, 11.85], [5.16, 2.89, 13.57], [3.04, 1.9, 15.28], [1.01, 0.68, 17.16], [5.05, 3.01, 18.67], [3.04, 1.82, 20.34], [1.01, 0.63, 22.03], [5.06, 2.95, 23.6], [7.09, 6.41, 3.53], [3.04, 4.06, 5.12], [5.07, 5.21, 6.78], [7.1, 6.38, 8.44], [3.05, 4.03, 10.07], [5.38, 5.16, 11.81], [7.17, 6.48, 13.61], [5.05, 5.38, 15.25], [3.04, 4.19, 17.0], [7.08, 6.51, 18.68], [5.06, 5.32, 20.34], [3.04, 4.14, 22.01], [7.09, 6.46, 23.6], [9.12, 2.9, 3.52], [5.07, 0.55, 5.11], [7.1, 1.7, 6.72], [9.14, 2.86, 8.43], [5.12, 0.52, 10.03], [7.09, 1.53, 11.63], [9.08, 2.93, 13.6], [7.07, 1.9, 15.46], [5.06, 0.68, 17.13], [9.12, 3.01, 18.69], [7.08, 1.82, 20.38], [5.06, 0.63, 22.02], [9.11, 2.95, 23.61], [11.14, 6.41, 3.52], [7.1, 4.06, 5.1], [9.12, 5.21, 6.77], [11.15, 6.36, 8.46], [7.12, 4.02, 10.01], [9.0, 5.19, 11.81], [11.07, 6.76, 13.8], [9.13, 5.36, 15.33], [7.09, 4.19, 17.09], [11.14, 6.5, 18.71], [9.11, 5.32, 20.35], [7.08, 4.14, 22.01], [11.14, 6.46, 23.61], [1.01, 0.58, 2.58], [3.05, 1.73, 4.29], [5.07, 2.88, 5.97], [1.0, 0.52, 7.6], [3.05, 1.72, 9.32], [5.11, 2.86, 10.98], [1.0, 0.73, 14.88], [5.04, 3.06, 16.13], [3.04, 1.86, 17.82], [1.01, 0.66, 19.58], [5.06, 2.98, 21.16], [3.04, 1.8, 22.84], [1.01, 0.59, 24.55], [3.04, 4.08, 2.58], [5.07, 5.23, 4.28], [7.1, 6.38, 5.99], [3.05, 4.04, 7.59], [5.09, 5.17, 9.27], [7.17, 6.46, 10.89], [3.04, 4.22, 14.5], [7.08, 6.54, 16.16], [5.05, 5.34, 17.81], [3.04, 4.16, 19.53], [7.08, 6.49, 21.15], [5.06, 5.3, 22.84], [3.04, 4.1, 24.55], [5.06, 0.58, 2.58], [7.1, 1.73, 4.27], [9.13, 2.88, 5.96], [5.09, 0.52, 7.59], [7.1, 1.72, 9.14], [9.12, 2.85, 10.92], [5.04, 0.55, 12.4], [5.04, 0.71, 14.81], [9.13, 3.04, 16.17], [7.08, 1.84, 17.94], [5.06, 0.66, 19.56], [9.12, 2.98, 21.16], [7.09, 1.79, 22.85], [5.06, 0.59, 24.55], [7.09, 4.08, 2.58], [9.12, 5.24, 4.28], [11.15, 6.38, 5.96], [7.09, 4.01, 7.58], [9.12, 5.18, 9.27], [11.26, 5.36, 12.04], [7.18, 3.82, 12.37], [7.09, 4.21, 14.73], [11.13, 6.53, 16.23], [9.12, 5.34, 17.86], [7.09, 4.16, 19.53], [11.14, 6.48, 21.17], [9.11, 5.3, 22.83], [7.09, 4.1, 24.55], [1.06, 0.52, 12.46]]}, "run_times": ["search for forms and paths on the learned potential PET-MAD (127 atoms): 761 s on 16 vCPUs (Intel Xeon).", "force constants on the learned potential PET-MAD, from which DFT's optimiser starts, 5 runs (127 atoms): 33 to 108 s each on 8 vCPUs (AMD EPYC, Intel Xeon).", "r²SCAN relaxations of forms, paths and saddles in the DFT code, 7 runs (127 atoms): 9 to 71 s each on one H100.", "search for forms and paths on the learned potential PET-MAD, 8 runs (127 atoms): 2 to 200 s each on 8 vCPUs (AMD EPYC, Intel Xeon).", "r²SCAN single point, with a search for lower electronic states, in the DFT code, 12 runs (127 atoms): 34 to 48 s each on one H100.", "PBEsol stresses of the perfect crystal, for its lattice, in the DFT code (2 atoms): 5 s on 16 vCPUs (AMD EPYC).", "PBEsol single point, with a search for lower electronic states, in the DFT code, 5 runs (127 atoms): 18 to 38 s each on one H100.", "RPBE stresses of the perfect crystal, for its lattice, in the DFT code (2 atoms): 7 s on 16 vCPUs (AMD EPYC).", "RPBE single point, with a search for lower electronic states, in the DFT code, 6 runs (127 to 128 atoms): 18 to 19 s each on one H100.", "r²SCAN single point, with a search for lower electronic states, in the DFT code, 2 runs (128 atoms): 32 to 71 s each on one H200.", "PBEsol single point, with a search for lower electronic states, in the DFT code, 2 runs (128 atoms): 18 to 24 s each on one H200.", "RPBE single point, with a search for lower electronic states, in the DFT code (128 atoms): 21 s on one H200.", "r²SCAN relaxations of forms, paths and saddles in the DFT code, 4 runs (127 atoms): 113 to 808 s each on 8 vCPUs (AMD EPYC, AMD EPYC 9755)."]}